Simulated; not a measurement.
{"formula": "BaHfSe3", "space_group": "P6_3/mmc", "property": "plasma frequency and Fermi velocity", "method": {"name": "r²SCAN+rVV10", "program": "The DFT code and BoltzTraP2 26.3.1", "known_error": "In our tests on 28 metals, its plasma frequencies missed the measured ones by 13% in the median and were mostly too high, most of all in the magnets Fe and FeSn, at 1.7 and 2.6 times the measured."}, "caution": "Some of these results are doubtful; see the notes after them.", "structure": {"cell": {"a": 7.155, "c": 6.322}, "sites": [["Ba", "2c", "1/3", "2/3", 0.25], ["Hf", "2a", 0, 0, 0], ["Se", "6h", 0.8279, 0.6558, 0.25]], "relaxed_in": "r²SCAN+rVV10", "starting_structure": "a guess, made by putting other elements into another crystal's structure, and relaxing or resizing it with learned potentials"}, "values": {"plasma_frequency_eV": null, "rms_fermi_velocity_1e5_m_per_s": null, "resistivity_times_mean_free_path_1e-16_ohm_m2": null}, "ground_state": {"method": "r²SCAN+rVV10", "program": "dft", "energy_above_hull_meV_per_atom": 61, "magnetic_order": "none"}, "notes_on_the_results": {"notes": ["BoltzTraP2 interpolated the bands from 7560 irreducible k-points. The sums over the Fermi surface are at 300 K, without spin–orbit coupling. The plasma frequency is Drude's, unscreened. All electrons are taken to have one mean free path λ, which isn't calculated. Correlations that make electrons heavier are left out. The figures below failed a check, so they are only a guide, and aren't given as values.", "The plasma frequency is 0.31 eV in the ab plane and 0.25 along c, with a root mean square of 0.29. The root-mean-square velocity is 2.53 × 10⁵ m/s. On their own k-mesh, these sums have 0.014 states per eV and atom at the Fermi level.", "The resistivity times λ is 1400 × 10⁻¹⁶ Ω m² in the ab plane and 2500 along c, with a harmonic mean of 1600. A product of over 999 isn't given as a value, since it is only rough, and the k-mesh's noise can make it far too low.", "With under 0.02 states per eV and atom at the Fermi level the sums are unsure, since the k-meshes may miss or misjudge such small pockets of carriers. The valence and conduction bands overlap by next to nothing, if at all, so the number of carriers depends strongly on the temperature.", "The remaining notes are on the crystal's structure and ground state.", "The crystal lies 61 meV per atom above another structure of this formula, one from our own calculations in space group Pnma.", "The ground state's bands, in r²SCAN+rVV10, touch or overlap only slightly, and that functional can close a real gap."]}, "run_times": {"this_property": ["r²SCAN+rVV10 single point with band energies, 17 runs (10 atoms, 252 k-points): from 5 s (bands at 40 k-points) to 94 s (bands at 1,890 k-points) on 16 vCPUs, summing to 9.0 min.", "BoltzTraP2, band interpolation and Boltzmann transport, 6 runs (10 atoms): from 2 s (5 bands, 40 irreducible k-points) to 61 s (5 bands, 2,793 irreducible k-points) on 4 vCPUs (Intel Xeon), summing to 79 s.", "BoltzTraP2, band interpolation and Boltzmann transport (10 atoms, 5 bands, 7,560 irreducible k-points): 5.7 min on 32 vCPUs (AMD EPYC).", "Together these used 5.5 vCPU-hours."]}}